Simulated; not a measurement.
{"formula": "BaCa6O(AsO4)4", "space_group": "R-3m", "property": "elastic stiffness", "method": {"name": "r²SCAN, from the stresses under strains of about 1% with the atoms relaxed, at 0 K", "program": "dft", "known_error": "In our tests of r²SCAN on semiconductors and insulators without moments, the bulk modulus was typically 6% from the measured one (167 crystals), and the shear modulus 4%, mostly too high (57)."}, "notes": ["The constants are the independent ones, in Voigt's notation, with x along a and y in the plane of a and b.", "The first three moduli are a polycrystal's, as Hill's means of Reuss's and Voigt's bounds, and they give the sound speeds and the Debye temperature. The hydrostatic bulk modulus is a single crystal's, in the limit of zero pressure. The minimum conductivity is Cahill's estimate of what vibrations alone would carry in the same solid fully disordered, at high temperature, and isn't the crystal's.", "An elastically stable crystal can still have unstable vibrations.", "The remaining notes are on the crystal's structure and ground state.", "The gap in r²SCAN is typically 20 to 30% too narrow, by our tests."], "values": {"bulk_modulus_GPa": 91.5, "shear_modulus_GPa": 39.2, "young_modulus_GPa": 103, "poisson_ratio": 0.31, "elastically_stable": true, "elastic_constants_GPa": {"C11": 154, "C12": 86.5, "C13": 53.4, "C33": 137, "C44": 41.7, "C14": -6.8}, "density_g_per_cm3": 4.0, "hydrostatic_bulk_modulus_GPa": 90.6, "bulk_modulus_bounds_GPa": [90.6, 92.4], "shear_modulus_bounds_GPa": [38.1, 40.2], "universal_anisotropy_index": 0.3, "bulk_over_shear_modulus": 2.34, "young_moduli_along_x_y_z_GPa": [98.2, 98.2, 114], "linear_compressibilities_along_x_y_z_per_TPa": [3.07, 3.07, 4.88], "longitudinal_sound_speed_km_per_s": 5.99, "transverse_sound_speed_km_per_s": 3.13, "mean_sound_speed_km_per_s": 3.5, "debye_temperature_K": 432, "minimum_lattice_thermal_conductivity_W_per_m_K": 1.2}, "structure": {"cell": {"a": 7.249, "c": 25.952}, "sites": [["Ba", "3a", 0, 0, 0], ["Ca", "18h", 0.1535, 0.8465, 0.4373], ["As", "6c", 0, 0, 0.1343], ["As", "6c", 0, 0, 0.3171], ["O", "3b", 0, 0, 0.5], ["O", "6c", 0, 0, 0.1995], ["O", "6c", 0, 0, 0.383], ["O", "18h", 0.1252, 0.8748, 0.707], ["O", "18h", 0.1277, 0.8723, 0.116]], "relaxed_in": "r²SCAN", "starting_structure": "a guess, made by putting other elements into another crystal's structure, and relaxing or resizing it with learned potentials"}, "ground_state": {"method": "r²SCAN", "program": "dft", "energy_above_hull_meV_per_atom": 0, "magnetic_order": "none"}, "run_times": {"this_property": ["r²SCAN relaxation in a fixed cell for the elastic constants, 5 runs (28 atoms, 4×4×4 k-mesh): from 12 s (2 steps) to 35 s (7 steps) on 16 vCPUs (AMD EPYC), summing to 2.2 min."]}}